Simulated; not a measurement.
{"material": "F-43m ZnSe(111)A on P-3m1 AgScSe₂(0001)", "family": "junctions of semiconductors and insulators", "design": {"substrate": "AgScSe2", "film": "ZnSe", "fit": 1}, "method": "One abrupt interface between two stoichiometric slabs in vacuum, at 0 K, with the film strained to the substrate. Indices are on the axes of each space group's standard setting. Each crystal was relaxed beforehand in r²SCAN+rVV10 in VASP. The learned potential PET-MAD ranked its faces and endings, and with D3 chose the arrangement, and but for magnetic metals and some other magnets set the film's thinning and inner displacements and each slab's far face, which DFT holds as they are. r²SCAN+rVV10 in our DFT code (PAW, 480 eV, dipole correction) relaxed up to 6 Å on each side of the interface, and the same atoms of each slab alone, for up to three pairs of endings. The values are those of the pair with the highest work of separation less the cost of its two cuts, which is the potential's. A further search with PET-MAD and D3 then tried ZnSe(111)A with a further neutral ending. Its best pair of endings was relaxed in the same way, with its next if that was within 0.5 J/m², unless the potential put them over 1.5 J/m² behind the first search's best. They're ranked against single points of the first search's leading pair on that build, whose relaxed bare substrate they use where they share it. In that ranking the cuts' costs are from the bare slabs' DFT energies. Any lead of under 0.4 J/m² then counts as a tie, as does one against a further pair that rests on the cost of a slab whose two faces are unlike. Band edges are those of the unstrained bulk crystals in HSE06, plus any spin–orbit shift, lined up by the atoms' potentials in each slab's middle, and followed to the interface along any field there. The spin–orbit shifts of AgScSe₂ and ZnSe are from r²SCAN in VASP.", "check_against_measurements": {"summary": "The valence offsets were compared with published measurements on 103 pairs, whatever face was measured, and the conduction offsets on 40, many of them derived from measured gaps. They were 0.91 and 0.93 eV off (root mean square). Half of the valence offsets were within 0.38 eV, but 19 missed by over 1 eV, and the worst by 3.9 eV. Sorted afterwards, those with a face that is said to be made neutral by a partly filled plane, or with a warning of a field, did no better than predicting no change, and those with a gap of over 6 eV were about 1.2 eV off. The work and the dipole are unchecked. About a fifth of the library was added after this comparison: most of its magnets, ordered alloys and semimetals, every crystal of over 24 atoms, and those with Pr, Nd or a noble gas.", "properties": {"valence offset": {"bar": "missed, with a mean error in a change of 0.92 eV, against a bar of 0.35 and 1.76 for predicting no change", "least_change_taken_as_resolved": "0.95 eV"}, "conduction offset": {"bar": "missed, with a mean error in a change of 0.70 eV, against a bar of 0.35 and 1.42 for predicting no change", "least_change_taken_as_resolved": "0.95 eV"}}}, "known_limit": "Our DFT code often warns that a k-mesh, which is shifted off Γ, lacks the crystal's symmetry. For 107 bulk crystals with that warning, the HSE06 gaps were within 0.1 eV of VASP's. Its effect on the slabs is untested.", "warnings": ["Nothing tests how far the two crystals would react in time, or whether this interface could be grown. Other faces, endings or oxygen contents can give very different values."], "caution": "Some of these results are doubtful; see the notes after them.", "substrate": {"formula": "AgScSe2", "space_group": "P-3m1", "lattice_lengths_A": [3.885, 3.885, 6.591], "face": "(0001)", "cells_in_the_ending": 2, "outer_planes_before_relaxing": "Ag, Se₂ at 1.8 Å", "on_the_relaxed_bare_face": "each element's outermost atom lies at a depth of 0.0 Å for Ag, 1.3 Å for Se and 2.8 Å for Sc", "hse06_gap_eV": 1.35, "r2scan_rvv10_gap_without_spin_orbit_coupling_eV": 0.92, "spin_orbit_coupling_included": true, "bare_ionisation_energy_eV": null, "bare_electron_affinity_eV": null}, "film": {"formula": "ZnSe", "space_group": "F-43m", "lattice_lengths_A": [5.645, 5.645, 5.645], "face": "(111)A", "cells_in_the_ending": 4, "outer_planes_before_relaxing": "Zn₃, Se₄ at 0.8 Å", "on_the_relaxed_bare_face": "each element's outermost atom lies at a depth of 0.0 Å for Zn and 0.1 Å for Se", "note": "The lattice lengths are the unstrained crystal's, and the bare levels the strained film's.", "hse06_gap_eV": 2.34, "r2scan_rvv10_gap_without_spin_orbit_coupling_eV": 1.88, "spin_orbit_coupling_included": true, "bare_ionisation_energy_eV": 5.38, "bare_electron_affinity_eV": 3.04}, "fit": "4 cells of ZnSe(111)A on 4 of AgScSe₂(0001), with [1-10] along [11-20], in 52.3 Å² and 120 atoms; the film is strained by −2.7% and −2.7% in the plane and +1.8% along its normal", "values": {"valence_offset_eV": -0.26, "conduction_offset_eV": 0.73, "work_of_separation_J_per_m2": 1.01, "shortest_distance_across_A": 2.58, "interface_dipole_eV": null, "alignment": "straddling (type I), with the lower conduction edge in AgScSe₂ and the higher valence edge in AgScSe₂"}, "standard_errors": {}, "definitions": {"valence_offset_eV": "The film's valence edge less the substrate's.", "conduction_offset_eV": "The film's conduction edge less the substrate's.", "work_of_separation_J_per_m2": "The energy to part the interface into two relaxed slabs, with the film still strained.", "shortest_distance_across_A": "The shortest distance between an atom of the substrate and one of the film.", "interface_dipole_eV": "How far joining raises the film's levels against the substrate's, from where a common vacuum level puts them."}, "search": ["the learned potential PET-MAD, with D3's dispersion, relaxed 32 placings in its first search and 32 more in its further one, and has a work of separation of 1.08 J/m² for the reported placing", "AgScSe₂(0001) is made neutral by a partly filled outer plane, and ends, before relaxing and in 2 cells of its face, in Ag, Se₂ at 1.8 Å", "ZnSe(111)A is made neutral by a partly filled outer plane, and ends, before relaxing and in 4 cells of its face, in Zn₃, Se₄ at 0.8 Å"], "other_endings": null, "bonding": "shortest distance across 2.58 Å (Zn–Se, the film's atom first); contacts within 1.17 times their covalent radii and 0.7 Å of both atoms' shortest: Zn–Se 5.7 per nm² at 2.58–2.74 Å, Se–Ag 7.7 per nm² at 2.65–2.76 Å, Zn–Ag 7.7 per nm² at 2.81–2.91 Å", "structure": {"cell_A": [[-7.77, 0.0, 0.0], [3.885, -6.729, 0.0], [0.0, 0.0, 64.0]], "symbols": "Ag Se Se Sc Sc Se Se Ag Ag Se Se Sc Sc Se Se Ag Ag Se Se Sc Sc Se Se Ag Ag Se Se Sc Sc Se Se Ag Ag Se Se Sc Sc Se Se Ag Ag Se Se Sc Sc Se Se Ag Ag Se Se Sc Sc Se Se Ag Ag Se Se Sc Sc Se Se Ag Zn Se Se Se Se Zn Zn Zn Zn Se Se Se Se Zn Zn Zn Zn Se Se Se Se Zn Zn Zn Zn Se Se Se Se Zn Zn Zn Zn Se Se Se Se Zn Zn Zn Zn Se Se Se Se Zn Zn Zn Zn Se Se Se Se Zn Zn Zn", "substrate_atoms": 64, "positions_from_the_learned_potential_A": [[1.92, -3.37, 7.72], [-1.98, -1.13, 9.05], [-3.85, -4.46, 9.04], [1.91, -3.38, 10.64], [-1.9, -3.33, 10.55], [0.0, -2.24, 12.15], [-1.94, -5.6, 12.08], [1.94, -3.36, 13.88], [-1.94, -3.36, 13.88], [-1.94, -1.12, 15.64], [-3.89, -4.49, 15.64], [1.94, -3.36, 17.17], [-1.94, -3.36, 17.17], [-0.0, -2.24, 18.71], [-1.94, -5.61, 18.71], [1.94, -3.36, 20.47], [-1.94, -3.36, 20.47], [-1.94, -1.12, 22.23], [-3.89, -4.49, 22.23], [1.94, -3.36, 23.77], [-1.94, -3.36, 23.77], [-0.0, -2.24, 25.3], [-1.94, -5.61, 25.3], [1.94, -3.36, 27.06], [-1.94, -3.36, 27.06], [-1.92, -1.11, 28.85], [-3.89, -4.5, 28.83], [1.88, -3.4, 30.3], [-1.94, -3.37, 30.35], [0.04, -2.23, 31.91], [-1.92, -5.6, 31.93], [-2.18, -2.93, 33.5], [-0.02, -0.0, 7.72], [-0.03, -4.5, 9.05], [-5.79, -1.09, 9.04], [-0.04, -0.02, 10.64], [0.04, -6.7, 10.55], [1.94, -5.61, 12.15], [-3.88, -2.24, 12.08], [0.0, 0.0, 13.88], [-0.0, -6.73, 13.88], [-0.0, -4.49, 15.64], [-5.83, -1.12, 15.64], [0.0, 0.0, 17.17], [-0.0, -6.73, 17.17], [1.94, -5.61, 18.71], [-3.89, -2.24, 18.71], [0.0, 0.0, 20.47], [-0.0, -6.73, 20.47], [-0.0, -4.49, 22.23], [-5.83, -1.12, 22.23], [0.0, 0.0, 23.77], [-0.0, -6.73, 23.77], [1.94, -5.61, 25.3], [-3.89, -2.24, 25.3], [0.0, 0.0, 27.06], [-0.0, -6.73, 27.06], [-0.02, -4.5, 28.8], [-5.84, -1.12, 28.82], [-3.86, -6.71, 30.4], [-0.0, -6.72, 30.35], [1.97, -5.59, 31.91], [-3.97, -2.3, 31.68], [-3.6, -0.46, 33.51], [-3.63, -2.11, 56.28], [-3.64, -4.29, 55.19], [0.24, -4.35, 55.52], [-1.75, -1.02, 55.2], [-5.53, -1.02, 55.2], [-3.64, -2.1, 53.89], [0.24, -2.26, 54.41], [2.05, -5.39, 54.41], [-1.56, -5.4, 54.41], [-3.63, -2.11, 51.6], [0.25, -2.11, 51.92], [2.19, -5.48, 51.92], [-1.69, -5.48, 51.92], [0.25, -6.6, 50.97], [-3.63, -6.6, 50.97], [-5.58, -3.23, 50.97], [-1.69, -3.23, 50.97], [0.25, -6.6, 48.53], [-3.63, -6.6, 48.53], [-5.58, -3.23, 48.53], [-1.69, -3.23, 48.53], [0.25, -4.36, 47.65], [-3.63, -4.36, 47.65], [-5.58, -0.99, 47.65], [-1.69, -0.99, 47.65], [0.25, -4.36, 45.22], [-3.63, -4.36, 45.22], [-5.58, -0.99, 45.22], [-1.69, -0.99, 45.22], [0.25, -2.11, 44.34], [-3.63, -2.11, 44.34], [-1.69, -5.48, 44.34], [2.19, -5.48, 44.34], [0.25, -2.11, 41.9], [-3.63, -2.11, 41.9], [-1.69, -5.48, 41.9], [2.19, -5.48, 41.9], [-3.63, -6.6, 41.02], [0.25, -6.6, 41.02], [-1.69, -3.23, 41.02], [-5.58, -3.23, 41.02], [-3.62, -6.59, 38.59], [0.25, -6.59, 38.59], [-1.69, -3.24, 38.59], [-5.58, -3.23, 38.59], [-3.63, -4.35, 37.71], [0.26, -4.35, 37.7], [-1.69, -0.98, 37.75], [-5.57, -0.99, 37.71], [-3.68, -4.18, 35.28], [0.2, -4.38, 35.25], [-1.61, -0.94, 35.32], [-5.45, -1.12, 35.28], [0.34, -2.08, 34.45], [2.26, -5.41, 34.45], [-1.89, -5.59, 34.63]], "relaxed_positions_A": [[1.92, -3.37, 7.72], [-1.98, -1.13, 9.05], [-3.85, -4.46, 9.04], [1.91, -3.38, 10.64], [-1.9, -3.33, 10.55], [0.0, -2.24, 12.15], [-1.94, -5.6, 12.08], [1.94, -3.36, 13.88], [-1.94, -3.36, 13.88], [-1.94, -1.12, 15.64], [-3.89, -4.49, 15.64], [1.94, -3.36, 17.17], [-1.94, -3.36, 17.17], [0.0, -2.24, 18.71], [-1.94, -5.61, 18.71], [1.94, -3.36, 20.47], [-1.94, -3.36, 20.47], [-1.94, -1.12, 22.23], [-3.89, -4.49, 22.23], [1.94, -3.36, 23.77], [-1.94, -3.36, 23.77], [0.0, -2.24, 25.3], [-1.94, -5.61, 25.3], [1.94, -3.36, 27.06], [-1.94, -3.36, 27.06], [-1.92, -1.11, 28.83], [-3.88, -4.51, 28.81], [1.9, -3.39, 30.31], [-1.94, -3.37, 30.34], [0.04, -2.23, 31.9], [-1.92, -5.6, 31.92], [-2.15, -2.95, 33.5], [-0.02, -0.0, 7.72], [-0.03, -4.5, 9.05], [-5.79, -1.09, 9.04], [-0.04, -0.02, 10.64], [0.04, -6.7, 10.55], [1.94, -5.61, 12.15], [-3.88, -2.24, 12.08], [0.0, 0.0, 13.88], [0.0, -6.73, 13.88], [0.0, -4.49, 15.64], [-5.83, -1.12, 15.64], [0.0, 0.0, 17.17], [0.0, -6.73, 17.17], [1.94, -5.61, 18.71], [-3.89, -2.24, 18.71], [0.0, 0.0, 20.47], [0.0, -6.73, 20.47], [0.0, -4.49, 22.23], [-5.83, -1.12, 22.23], [0.0, 0.0, 23.77], [0.0, -6.73, 23.77], [1.94, -5.61, 25.3], [-3.89, -2.24, 25.3], [0.0, 0.0, 27.06], [0.0, -6.73, 27.06], [-0.02, -4.5, 28.79], [-5.84, -1.11, 28.81], [-3.86, -6.72, 30.4], [-0.0, -6.73, 30.34], [1.97, -5.59, 31.9], [-3.96, -2.29, 31.7], [-3.61, -0.41, 33.51], [-3.63, -2.11, 56.29], [-3.64, -4.28, 55.2], [0.24, -4.34, 55.53], [-1.75, -1.01, 55.21], [-5.52, -1.02, 55.21], [-3.64, -2.1, 53.9], [0.25, -2.25, 54.42], [2.06, -5.39, 54.42], [-1.56, -5.39, 54.42], [-3.63, -2.11, 51.61], [0.25, -2.11, 51.93], [2.19, -5.47, 51.93], [-1.69, -5.47, 51.93], [0.25, -6.59, 50.98], [-3.63, -6.59, 50.98], [-5.57, -3.23, 50.98], [-1.69, -3.23, 50.98], [0.25, -6.59, 48.54], [-3.63, -6.59, 48.54], [-5.57, -3.23, 48.54], [-1.69, -3.23, 48.54], [0.25, -4.35, 47.66], [-3.63, -4.35, 47.66], [-5.57, -0.99, 47.66], [-1.69, -0.99, 47.66], [0.25, -4.35, 45.23], [-3.63, -4.35, 45.23], [-5.57, -0.99, 45.23], [-1.69, -0.99, 45.23], [0.25, -2.11, 44.35], [-3.63, -2.11, 44.35], [-1.69, -5.47, 44.35], [2.2, -5.47, 44.35], [0.25, -2.11, 41.91], [-3.63, -2.11, 41.91], [-1.69, -5.47, 41.91], [2.2, -5.47, 41.91], [-3.63, -6.59, 41.03], [0.25, -6.59, 41.03], [-1.69, -3.23, 41.03], [-5.57, -3.23, 41.03], [-3.62, -6.59, 38.6], [0.25, -6.59, 38.59], [-1.69, -3.23, 38.59], [-5.58, -3.23, 38.6], [-3.63, -4.35, 37.71], [0.26, -4.35, 37.71], [-1.69, -0.99, 37.74], [-5.58, -0.99, 37.71], [-3.68, -4.16, 35.28], [0.2, -4.38, 35.25], [-1.61, -0.94, 35.31], [-5.44, -1.12, 35.28], [0.34, -2.07, 34.46], [2.27, -5.41, 34.46], [-1.91, -5.6, 34.66]], "largest_force_eV_per_A": 0.017}, "notes_on_the_results": {"warnings": ["AgScSe₂'s bare levels, and so the dipole, are those of its partly filled plane, and may be far from a real surface's. So may the line-up, where the crystals hardly bond.", "ZnSe's bare levels, and so the dipole, are those of its partly filled plane, and may be far from a real surface's. So may the line-up, where the crystals hardly bond.", "The comparison with measurements was made on an earlier build than this pair's runs, and wasn't repeated on theirs."], "why_null": "Values of bare_ionisation_energy_eV, bare_electron_affinity_eV, interface_dipole_eV and other_endings that aren't known to be sound are left out."}, "run_times": ["structure search with the learned potential PET-MAD and D3 (120 atoms): 360 s on 16 vCPUs (AMD EPYC).", "r²SCAN+rVV10 potentials and edges of a bulk crystal in our DFT code, 2 runs (2 to 4 atoms): 3 to 5 s each on 16 vCPUs (AMD EPYC, Intel Xeon).", "HSE06 band edges of a bulk crystal in our DFT code, 2 runs (2 to 4 atoms): 6 to 14 s each on 16 vCPUs (AMD EPYC).", "r²SCAN+rVV10 relaxation of a slab in our DFT code, 3 runs (56 to 120 atoms): 55 to 1,027 s each on 16 vCPUs (AMD EPYC, Intel Xeon).", "r²SCAN+rVV10 single point of a slab in our DFT code, 3 runs (56 to 120 atoms): 53 to 266 s each on 16 vCPUs (AMD EPYC, Intel Xeon).", "structure search with the learned potential PET-MAD and D3 (120 atoms): 332 s on 16 vCPUs (AMD EPYC).", "r²SCAN+rVV10 single point of a slab in our DFT code, 2 runs (120 atoms): 162 to 271 s each on 16 vCPUs (AMD EPYC, Intel Xeon).", "r²SCAN+rVV10 single point of a slab in our DFT code, 3 runs (56 to 64 atoms): 121 to 149 s each on 8 vCPUs (Intel Xeon).", "potentials and band edges of a bulk crystal in our DFT code, in r²SCAN+rVV10, 2 runs (2 to 4 atoms): 4 to 6 s each on 16 vCPUs (AMD EPYC).", "r²SCAN+rVV10 relaxation of a slab in our DFT code (120 atoms): 244 s on 32 vCPUs (AMD EPYC).", "r²SCAN+rVV10 relaxation of a slab in our DFT code (56 atoms): 169 s on 16 vCPUs (Intel Xeon).", "energies of bare slabs, with their faces cut and relaxed, in the learned potential PET-MAD with D3 (56 atoms): 40 s on 4 vCPUs (Intel Xeon).", "HSE06 band edges of AgScSe₂, at listed points and over the zone, in our DFT code (4 atoms): 13 s on 16 vCPUs (Intel Xeon).", "HSE06 band edges of ZnSe, at listed points and over the zone, in our DFT code (2 atoms): 10 s on 16 vCPUs (Intel Xeon)."]}